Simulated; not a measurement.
{"material": "amorphous Ge₃₇Se₆₃", "family": "chalcogenide glasses", "design": {"Ge": 37, "As": 0, "Sb": 0, "Si": 0, "Ga": 0, "chalcogens": {"Se": 100}}, "nominal_atomic_percent": {"Ge": 37, "Se": 63.0}, "method": "One small cell of this glass, which a learned potential quenched from the melt. r²SCAN-D3 in the DFT code relaxed the atoms without spin, in a cell whose volume the potential had set, and HSE06 was run on the result. A gap lies between a cell's highest filled and lowest empty levels at Γ. The gap without tail states leaves about four orbitals per hundred atoms out of each band. The formation energy is from the elements' crystals, with no correction. The quench is many orders of magnitude faster than any real melt's, and the glass has no hydrogen or pores, so a deposited film may be denser or lighter. This composition may crystallise or unmix when it is really melted. In tests r²SCAN-D3 lowered the potential's resting cells by 20 to 75 meV/atom, so the potential's structures are approximate.", "check_against_measurements": "None of these values has been checked against measurements.", "atoms_in_the_cell": {"Ge": 30, "Se": 51}, "shows_crystalline_order": false, "formation_energy_ev_per_atom": -0.178, "r2scan_gap_ev": 0.494, "r2scan_gap_without_tail_states_ev": 1.459, "hse06_gap_ev": 0.864, "hse06_gap_without_tail_states_ev": 1.957, "relaxation": {"converged": true, "steps": 11, "energy_change_ev": -1.353, "largest_force_left_ev_per_angstrom": 0.042}, "structure_from_the_learned_potential": {"cubic_cell_side_angstrom": 13.484, "positions_angstrom": {"Ge": [[7.482, 9.883, 1.761], [11.374, 13.307, 10.127], [11.49, 8.632, 3.225], [9.766, 8.348, 5.853], [5.118, 0.571, 8.295], [10.611, 2.709, 1.759], [7.33, 7.996, 9.011], [0.394, 13.475, 4.934], [1.184, 13.427, 8.587], [8.162, 1.351, 6.404], [1.634, 11.768, 1.84], [0.635, 6.591, 10.239], [4.155, 7.503, 9.879], [4.211, 5.428, 4.021], [7.382, 3.92, 3.953], [0.616, 8.014, 5.04], [2.236, 5.831, 6.735], [13.311, 2.957, 10.396], [2.2, 8.683, 12.885], [8.544, 11.607, 7.641], [11.333, 8.226, 9.036], [4.941, 1.478, 11.63], [4.474, 9.623, 2.111], [7.104, 2.921, 0.975], [7.271, 13.301, 9.234], [9.659, 10.312, 10.794], [6.048, 8.796, 12.409], [2.586, 0.482, 12.24], [0.138, 3.09, 0.731], [1.688, 2.711, 4.308]], "Se": [[0.723, 6.836, 12.598], [0.948, 2.295, 8.382], [6.771, 13.421, 11.594], [10.982, 10.047, 1.376], [11.791, 4.554, 0.546], [7.253, 10.162, 10.421], [3.258, 9.469, 10.9], [10.251, 6.731, 7.543], [1.527, 2.955, 12.172], [13.353, 12.295, 6.921], [0.033, 7.548, 2.705], [5.502, 3.507, 12.822], [2.673, 0.557, 4.622], [8.925, 1.666, 0.185], [11.295, 2.061, 11.142], [2.685, 5.624, 9.24], [9.253, 3.087, 5.164], [10.371, 12.089, 12.106], [10.698, 10.616, 8.588], [10.473, 8.119, 11.247], [12.361, 5.081, 9.852], [11.624, 9.784, 5.362], [5.701, 11.203, 0.78], [0.256, 12.608, 10.609], [3.27, 7.467, 5.3], [6.333, 5.511, 5.302], [3.386, 12.434, 8.448], [13.115, 12.083, 3.166], [8.039, 4.934, 1.887], [1.861, 3.849, 2.233], [9.383, 12.903, 5.8], [2.752, 0.295, 1.179], [5.794, 1.126, 6.045], [5.13, 8.351, 7.963], [7.806, 9.591, 6.433], [3.767, 7.686, 0.919], [8.1, 8.245, 0.214], [12.939, 2.208, 4.914], [2.82, 10.53, 3.489], [4.621, 2.538, 9.493], [12.464, 1.12, 1.168], [6.058, 2.169, 2.987], [6.23, 8.887, 3.517], [0.831, 10.553, 13.45], [9.636, 7.234, 3.746], [8.565, 1.767, 8.708], [6.028, 6.597, 11.037], [9.278, 11.243, 2.497], [13.479, 5.857, 6.086], [3.221, 3.794, 5.912], [0.19, 8.545, 8.96]]}}, "structure_relaxed_by_dft": {"cubic_cell_side_angstrom": 13.484, "positions_angstrom": {"Ge": [[7.369, 9.678, 1.735], [11.355, 13.238, 10.15], [11.378, 8.492, 3.226], [9.665, 8.438, 5.876], [5.129, 0.614, 8.291], [10.841, 2.793, 1.949], [7.249, 8.15, 8.864], [0.443, 0.005, 4.911], [1.217, 13.404, 8.58], [8.181, 1.443, 6.481], [1.484, 11.732, 1.802], [0.583, 6.562, 10.081], [4.085, 7.74, 9.724], [4.484, 5.501, 4.031], [7.445, 3.974, 4.007], [0.597, 8.133, 5.04], [2.141, 5.773, 6.53], [13.372, 2.78, 10.519], [2.067, 8.716, 12.801], [8.671, 11.732, 7.699], [11.135, 8.268, 8.97], [5.089, 1.515, 11.813], [4.384, 9.667, 2.198], [7.334, 2.909, 1.06], [7.271, 13.402, 9.304], [9.651, 10.283, 10.918], [5.922, 8.901, 12.325], [2.744, 0.327, 12.138], [0.237, 3.101, 0.688], [1.744, 2.703, 4.171]], "Se": [[0.788, 6.748, 12.428], [0.846, 2.253, 8.413], [6.932, 13.406, 11.634], [10.911, 9.946, 1.421], [11.977, 4.581, 0.399], [7.321, 10.231, 10.37], [2.921, 9.55, 10.75], [10.148, 6.736, 7.451], [1.688, 2.877, 12.157], [13.455, 12.285, 6.883], [13.323, 7.313, 2.813], [5.97, 3.574, 12.744], [2.709, 0.55, 4.515], [9.137, 1.527, 0.562], [11.338, 1.945, 11.283], [2.703, 5.78, 9.07], [9.304, 3.019, 5.137], [10.433, 12.064, 12.188], [10.764, 10.731, 8.693], [10.375, 8.026, 11.2], [12.457, 4.894, 9.811], [11.549, 9.756, 5.314], [5.692, 11.257, 1.036], [0.271, 12.526, 10.531], [3.263, 7.418, 5.291], [6.455, 5.461, 5.526], [3.413, 12.469, 8.205], [13.047, 12.009, 3.256], [8.148, 4.966, 1.969], [2.031, 3.895, 2.172], [9.477, 13.011, 5.876], [2.881, 0.036, 1.092], [5.844, 1.062, 6.053], [5.036, 8.792, 7.908], [7.76, 9.763, 6.562], [3.682, 7.834, 0.818], [7.947, 8.152, 0.074], [13.056, 2.248, 4.931], [2.637, 10.496, 3.48], [4.609, 2.478, 9.613], [12.693, 1.134, 1.252], [6.028, 2.329, 3.035], [6.056, 8.611, 3.471], [0.547, 10.396, 0.049], [9.359, 7.311, 3.84], [8.558, 1.849, 8.767], [5.749, 6.698, 10.976], [9.148, 11.062, 2.443], [13.387, 5.898, 6.212], [3.262, 3.794, 5.779], [0.016, 8.565, 8.963]]}}, "run_times": ["a learned potential's quench at 0.5 K/ps in LAMMPS, 4 melts to a run, 4 runs (400 atoms): 7,425 to 7,541 s each on 4 vCPUs (AMD EPYC).", "a learned potential's quench of 6 small cells in LAMMPS (81 atoms): 275 s on 4 vCPUs (Intel Xeon).", "r²SCAN-D3 relaxation, 6 runs (81 atoms): 358 to 1,058 s each on 16 vCPUs (Intel Xeon).", "r²SCAN-D3 single point, 6 runs (81 atoms): 15 to 117 s each on 16 vCPUs (Intel Xeon).", "HSE06 single point, 6 runs (81 atoms): 202 to 985 s each on 16 vCPUs (Intel Xeon)."]}